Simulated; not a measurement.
{"material": "Fm-3m Co₂FeGa(110) on F-43m BP(110)", "family": "metals on semiconductors and insulators", "design": {"substrate": "BP", "film": "Co2FeGa", "fit": 1}, "method": "One abrupt interface between two stoichiometric slabs in vacuum, at 0 K, with the film strained to the substrate. Indices are on the axes of each space group's standard setting. Each crystal was relaxed beforehand in r²SCAN+rVV10 in VASP. The learned potential PET-MAD ranked its faces and endings, and with D3 chose the arrangement, and but for magnetic metals and some other magnets set the film's thinning and inner displacements and each slab's far face, which DFT holds as they are. r²SCAN+rVV10 in our DFT code (PAW, 480 eV, dipole correction) relaxed up to 6 Å on each side of the interface, and the same atoms of each slab alone, for up to three pairs of endings. The values are those of the pair with the highest work of separation less the cost of its two cuts, which is the potential's less what the bare slabs gain in DFT. Band edges are those of the unstrained bulk crystals in HSE06, plus any spin–orbit shift from r²SCAN in VASP, lined up by the atoms' potentials in each slab's middle, and followed to the interface along any field there.", "check_against_measurements": {"summary": "The barriers were compared with published measurements on 249 pairs, whatever face was measured and with a pair's two barriers related by its measured gap, and were 0.45 eV off for electrons and 0.53 for holes (root mean square), with the largest misses on wide gaps. Their differences between two substrates under one metal beat predicting none, though for electrons only narrowly without the gaps of over 5 eV, but those between two metals on one substrate didn't: they were 0.44 eV off against 0.38, though 70% of those measured at 0.2 eV or more had the right sign. The works were compared with those of 62 pairs, mostly from liquid drops on ceramics or glass and then raised by 28% (the median by which the solid metals' calculated surface energies exceed their liquids' measured surface tensions), and were 0.76 J/m² too high on average, most of all on nitrides, SiC and diamond, and their differences were worse than predicting none (1.04 against 0.54 J/m²). The dipole is unchecked. Where two metals' barriers were calculated to differ by 0.65 eV or more, the measured difference was typically a third of that, so a ranking of metals is the calculation's, and may not hold in real contacts. The 25 electron barriers that were calculated at 0.6 eV or less, with 1.5 eV or more for holes, were 0.5 eV too low on average. About a fifth of the library was added after this comparison: most of its magnets, ordered alloys and semimetals, every crystal of over 24 atoms, and those with Pr, Nd or a noble gas. Eleven electron barriers with those metals, seven of them Cr's, were then 0.77 eV off, or 0.43 without Cr on BN, which was 2.2 eV too low. Three more were stopped unfinished.", "properties": {"electron barrier": {"bar": "missed, with an error in a change of substrate of 0.63 eV, against a bar of 0.40 and 1.31 for predicting no change", "least_change_taken_as_resolved": "0.65 eV"}, "hole barrier": {"bar": "missed, with an error in a change of substrate of 0.80 eV, against a bar of 0.40 and 1.71 for predicting no change", "least_change_taken_as_resolved": "0.8 eV"}}, "failed": {"a barrier's change between two metals on one substrate": "an error of 0.44 eV, against a bar of 0.40 and 0.38 for predicting no change", "work of separation": "an error in a change of 1.04 J/m², against a bar of 0.45 and 0.54 for predicting no change"}}, "known_limit": "Against measurements of liquid metals on crystals with a gap, this method's works of separation did worse than predicting no change. They are those of ideal, clean faces, and can be many times the measured ones, above all on diamond, SiC and nitrides. Our DFT code often warns that a k-mesh, which is shifted off Γ, lacks the crystal's symmetry. For 107 bulk crystals with that warning, the HSE06 gaps were within 0.1 eV of VASP's. Its effect on the slabs is untested.", "warnings": ["r²SCAN often makes a magnetic metal's moments too large, as it may Co₂FeGa's.", "Nothing tests how far the two crystals would react in time, or whether this interface could be grown. Other faces, endings or oxygen contents can give very different values."], "substrate": {"formula": "BP", "space_group": "F-43m", "lattice_lengths_A": [4.527, 4.527, 4.527], "face": "(110)", "cells_in_the_ending": 1, "outer_planes_before_relaxing": "BP, BP at 1.6 Å", "on_the_relaxed_bare_face": "each element's outermost atom lies at a depth of 0.0 Å for P and 0.5 Å for B", "hse06_gap_eV": 1.95, "r2scan_rvv10_gap_without_spin_orbit_coupling_eV": 1.38, "spin_orbit_coupling_included": false, "bare_ionisation_energy_eV": 6.09, "bare_electron_affinity_eV": 4.14}, "film": {"formula": "Co2FeGa", "space_group": "Fm-3m", "lattice_lengths_A": [5.653, 5.653, 5.653], "face": "(110)", "cells_in_the_ending": 1, "outer_planes_before_relaxing": "Co₂FeGa, Co₂FeGa at 2.0 Å", "on_the_relaxed_bare_face": "each element's outermost atom lies at a depth of 0.0 Å for Ga, 0.2 Å for Co and 0.2 Å for Fe", "note": "The lattice lengths are the unstrained crystal's, and the bare levels the strained film's.", "bare_work_function_eV": 4.73}, "fit": "2 cells of Co₂FeGa(110) on 3 of BP(110), with [001] along [1-1-2], in 43.5 Å² and 132 atoms; the film is strained by −1.9% and −1.9% in the plane and +2.1% along its normal", "values": {"electron_barrier_eV": 1.23, "hole_barrier_eV": 0.72, "work_of_separation_J_per_m2": 2.64, "shortest_distance_across_A": 2.08, "interface_dipole_eV": -0.64}, "standard_errors": {}, "definitions": {"electron_barrier_eV": "The substrate's conduction edge less the Fermi level.", "hole_barrier_eV": "The Fermi level less the substrate's valence edge.", "work_of_separation_J_per_m2": "The energy to part the interface into two relaxed slabs, with the film still strained.", "shortest_distance_across_A": "The shortest distance between an atom of the substrate and one of the film.", "interface_dipole_eV": "How far joining raises the film's levels against the substrate's, from where a common vacuum level puts them."}, "search": ["the learned potential PET-MAD, with D3's dispersion, relaxed 32 placings, and has a work of separation of 2.80 J/m² for this one", "BP ends, before relaxing and in one cell of its face, in BP, BP at 1.6 Å", "Co₂FeGa ends, before relaxing and in one cell of its face, in Co₂FeGa, Co₂FeGa at 2.0 Å", "the potential has no spin, and was given Ni in place of Co and Cr in place of Fe", "in the search, magnetic Co₂FeGa kept its bulk's structure throughout"], "other_endings": [], "bonding": "shortest distance across 2.08 Å (Co–B, the film's atom first); contacts within 1.17 times their covalent radii and 0.7 Å of both atoms' shortest: Co–B 4.6 per nm² at 2.08–2.16 Å, Ga–B 2.3 per nm² at 2.23 Å, Co–P 9.2 per nm² at 2.31–2.35 Å, Fe–P 4.6 per nm² at 2.34–2.40 Å, Fe–B 2.3 per nm² at 2.49 Å", "magnetism": ["bulk Co₂FeGa is ferromagnetic, with 1.2 µB on Co and 2.9 µB on Fe and 5.1 µB for each formula unit, which came lowest from 10 collinear starts in VASP's r²SCAN before it was relaxed, by 144 meV for each magnetic atom; longer and non-collinear orders weren't tried, and the real crystal's may differ", "in our DFT code's spheres, which differ from VASP's, its magnetic atoms nearest the interface have 1.3 to 1.4 µB on Co and 2.9 to 3.0 µB on Fe, against 1.6 µB on Co and 3.0 µB on Fe at the bare face; inside the slab they have 1.3 µB on Co and 2.9 µB on Fe", "with spins started as in the bulk, the joined cell has 64.6 µB, and its parts 65.0"], "moments_of_the_structures_atoms_bohr_magnetons": [-0.0, -0.0, -0.0, -0.0, -0.0, -0.0, -0.0, -0.0, -0.0, -0.0, -0.0, -0.0, -0.0, -0.0, -0.0, -0.0, -0.0, -0.0, -0.0, -0.0, -0.0, -0.0, 0.0, 0.0, 0.01, 0.0, 0.02, 0.0, 0.0, -0.0, 0.0, -0.0, 0.0, -0.0, -0.0, 0.0, 0.0, -0.0, -0.0, 0.0, 0.0, -0.0, -0.0, 0.0, 0.0, -0.0, -0.0, 0.0, 0.0, -0.0, 0.0, 0.0, 0.02, -0.0, 0.03, -0.0, 0.0, -0.0, -0.0, -0.0, -0.0, -0.0, -0.0, -0.0, -0.0, -0.0, -0.0, -0.0, 0.0, -0.0, -0.0, -0.0, 0.0, -0.0, -0.0, -0.0, 0.0, -0.0, -0.0, -0.0, 0.02, -0.0, -0.02, -0.0, 1.6, 1.6, 3.05, -0.08, 1.38, 1.39, 2.92, -0.06, 1.31, 1.3, 2.92, -0.06, 1.32, 1.31, 2.91, -0.05, 1.42, 1.33, 2.93, -0.05, 1.39, 1.27, 2.97, -0.03, 1.6, 1.6, 3.05, -0.08, 1.39, 1.39, 2.92, -0.06, 1.31, 1.31, 2.92, -0.06, 1.31, 1.34, 2.92, -0.06, 1.42, 1.42, 2.93, -0.05, 1.32, 1.4, 2.92, -0.06], "structure": {"cell_A": [[3.201, 4.527, 0.0], [-6.402, 4.527, 0.0], [0.0, 0.0, 48.0]], "symbols": "B P B P B P B P B P B P B P B P B P B P B P B P B P B P B P B P B P B P B P B P B P B P B P B P B P B P B P B P B P B P B P B P B P B P B P B P B P B P B P B P B P B P Co Co Fe Ga Co Co Fe Ga Co Co Fe Ga Co Co Fe Ga Co Co Fe Ga Co Co Fe Ga Co Co Fe Ga Co Co Fe Ga Co Co Fe Ga Co Co Fe Ga Co Co Fe Ga Co Co Fe Ga", "substrate_atoms": 84, "positions_from_the_learned_potential_A": [[-1.6, 6.56, 7.92], [-3.2, 5.61, 7.45], [-3.2, 4.53, 9.17], [-4.8, 3.43, 9.19], [-1.6, 6.79, 10.8], [-3.2, 5.66, 10.79], [-3.2, 4.53, 12.4], [-1.6, 7.92, 12.4], [-1.6, 6.79, 14.0], [-3.2, 5.66, 14.0], [-3.2, 4.53, 15.6], [-4.8, 3.4, 15.6], [-1.6, 6.79, 17.2], [-3.2, 5.66, 17.2], [-3.2, 4.53, 18.8], [-4.8, 3.4, 18.8], [-1.6, 6.79, 20.4], [-3.2, 5.66, 20.4], [-3.2, 4.53, 22.0], [-4.8, 3.4, 22.0], [-1.6, 6.79, 23.6], [-3.2, 5.66, 23.61], [-3.21, 4.52, 25.22], [-1.61, 7.92, 25.2], [-1.61, 6.75, 26.78], [-3.21, 5.64, 26.85], [-3.18, 4.47, 28.44], [-1.66, 7.89, 28.38], [-4.8, 6.56, 7.92], [0.0, 1.09, 7.45], [0.0, 0.0, 9.17], [1.6, 3.43, 9.19], [-4.8, 6.79, 10.8], [0.0, 1.13, 10.79], [0.0, 0.0, 12.4], [1.6, 3.4, 12.4], [1.6, 2.26, 14.0], [-0.0, 1.13, 14.0], [0.0, 0.0, 15.6], [1.6, 3.4, 15.6], [1.6, 2.26, 17.2], [-0.0, 1.13, 17.2], [0.0, 0.0, 18.8], [1.6, 3.4, 18.8], [1.6, 2.26, 20.4], [-0.0, 1.13, 20.4], [0.0, 0.0, 22.0], [1.6, 3.4, 22.0], [-4.8, 6.79, 23.59], [0.0, 1.14, 23.59], [3.2, 4.53, 25.17], [1.6, 3.39, 25.18], [-4.8, 6.77, 26.75], [0.01, 1.15, 26.75], [-3.21, 9.0, 28.19], [1.58, 3.41, 28.34], [-1.6, 2.03, 7.92], [0.0, 5.61, 7.45], [0.0, 4.53, 9.17], [-1.6, 3.43, 9.19], [-1.6, 2.26, 10.8], [0.0, 5.66, 10.79], [-0.0, 4.53, 12.4], [-1.6, 3.4, 12.4], [-1.6, 2.26, 14.0], [-0.0, 5.66, 14.0], [-0.0, 4.53, 15.6], [-1.6, 3.4, 15.6], [-1.6, 2.26, 17.2], [-0.0, 5.66, 17.2], [-0.0, 4.53, 18.8], [-1.6, 3.4, 18.8], [-1.6, 2.26, 20.4], [-0.0, 5.66, 20.4], [-0.0, 4.53, 22.0], [-1.6, 3.4, 22.0], [-1.6, 2.26, 23.6], [-0.0, 5.66, 23.6], [0.0, 4.53, 25.2], [-1.6, 3.41, 25.2], [-1.6, 2.24, 26.77], [-0.01, 5.67, 26.81], [-0.02, 4.54, 28.37], [-1.54, 3.35, 28.38], [2.37, 3.49, 40.55], [-2.43, 3.49, 40.55], [-1.63, 1.23, 40.55], [-0.03, 3.49, 40.55], [-0.83, 2.36, 38.51], [0.77, 4.62, 38.51], [1.57, 2.36, 38.51], [-3.23, 2.36, 38.51], [-0.83, 5.76, 36.47], [0.77, 1.23, 36.47], [-1.63, 1.23, 36.47], [-0.03, 3.49, 36.47], [-0.83, 2.36, 34.43], [0.77, 4.62, 34.43], [1.57, 2.36, 34.43], [-0.03, 0.1, 34.43], [2.37, 3.49, 32.39], [0.77, 1.23, 32.39], [-1.63, 1.23, 32.39], [-0.03, 3.49, 32.39], [-0.83, 2.36, 30.34], [0.77, 4.62, 30.34], [1.57, 2.36, 30.34], [-0.03, 0.1, 30.34], [-0.83, 5.76, 40.55], [0.77, 1.23, 40.55], [-4.83, 3.49, 40.55], [-3.23, 5.76, 40.55], [-4.03, 4.62, 38.51], [-2.43, 6.89, 38.51], [-1.63, 4.62, 38.51], [-0.03, 0.1, 38.51], [2.37, 3.49, 36.47], [-2.43, 3.49, 36.47], [-4.83, 3.49, 36.47], [-3.23, 5.76, 36.47], [-4.03, 4.62, 34.43], [-2.43, 6.89, 34.43], [-1.63, 4.62, 34.43], [-3.23, 2.36, 34.43], [-0.83, 5.76, 32.39], [-2.43, 3.49, 32.39], [-4.83, 3.49, 32.39], [-3.23, 5.76, 32.39], [-4.03, 4.62, 30.34], [-2.43, 6.89, 30.34], [-1.63, 4.62, 30.34], [-3.23, 2.36, 30.34]], "relaxed_positions_A": [[-1.6, 6.56, 7.92], [-3.2, 5.61, 7.45], [-3.2, 4.53, 9.17], [-4.8, 3.43, 9.19], [-1.6, 6.79, 10.8], [-3.2, 5.66, 10.79], [-3.2, 4.53, 12.4], [-1.6, 7.92, 12.4], [-1.6, 6.79, 14.0], [-3.2, 5.66, 14.0], [-3.2, 4.53, 15.6], [-4.8, 3.4, 15.6], [-1.6, 6.79, 17.2], [-3.2, 5.66, 17.2], [-3.2, 4.53, 18.8], [-4.8, 3.4, 18.8], [-1.6, 6.79, 20.4], [-3.2, 5.66, 20.4], [-3.2, 4.53, 22.0], [-4.8, 3.4, 22.0], [-1.6, 6.79, 23.61], [-3.21, 5.66, 23.61], [-3.2, 4.53, 25.22], [-1.6, 7.93, 25.21], [-1.59, 6.78, 26.81], [-3.19, 5.64, 26.87], [-3.14, 4.49, 28.46], [-1.69, 7.91, 28.44], [-4.8, 6.56, 7.92], [0.0, 1.09, 7.45], [0.0, 0.0, 9.17], [1.6, 3.43, 9.19], [-4.8, 6.79, 10.8], [0.0, 1.13, 10.79], [0.0, 0.0, 12.4], [1.6, 3.4, 12.4], [1.6, 2.26, 14.0], [0.0, 1.13, 14.0], [0.0, 0.0, 15.6], [1.6, 3.4, 15.6], [1.6, 2.26, 17.2], [0.0, 1.13, 17.2], [0.0, 0.0, 18.8], [1.6, 3.4, 18.8], [1.6, 2.26, 20.4], [0.0, 1.13, 20.4], [0.0, 0.0, 22.0], [1.6, 3.4, 22.0], [-4.8, 6.79, 23.6], [0.0, 1.13, 23.59], [3.2, 4.52, 25.18], [1.6, 3.4, 25.21], [-4.8, 6.75, 26.78], [-0.01, 1.16, 26.76], [-3.23, 9.04, 28.23], [1.6, 3.41, 28.37], [-1.6, 2.03, 7.92], [0.0, 5.61, 7.45], [0.0, 4.53, 9.17], [-1.6, 3.43, 9.19], [-1.6, 2.26, 10.8], [0.0, 5.66, 10.79], [0.0, 4.53, 12.4], [-1.6, 3.4, 12.4], [-1.6, 2.26, 14.0], [0.0, 5.66, 14.0], [0.0, 4.53, 15.6], [-1.6, 3.4, 15.6], [-1.6, 2.26, 17.2], [0.0, 5.66, 17.2], [0.0, 4.53, 18.8], [-1.6, 3.4, 18.8], [-1.6, 2.26, 20.4], [0.0, 5.66, 20.4], [0.0, 4.53, 22.0], [-1.6, 3.4, 22.0], [-1.6, 2.26, 23.59], [-0.0, 5.66, 23.61], [-0.0, 4.53, 25.21], [-1.61, 3.41, 25.19], [-1.61, 2.23, 26.73], [-0.01, 5.66, 26.83], [0.0, 4.48, 28.36], [-1.53, 3.31, 28.35], [2.44, 3.23, 40.52], [-2.36, 3.23, 40.52], [-1.56, 0.97, 40.52], [0.04, 3.23, 40.52], [-0.76, 2.1, 38.48], [0.84, 4.36, 38.48], [1.64, 2.1, 38.48], [-3.16, 2.1, 38.48], [-0.76, 5.49, 36.44], [0.84, 0.97, 36.44], [-1.56, 0.97, 36.44], [0.04, 3.23, 36.44], [-0.75, 2.09, 34.41], [0.84, 4.36, 34.4], [1.65, 2.1, 34.43], [0.04, -0.17, 34.42], [2.44, 3.22, 32.37], [0.87, 0.97, 32.41], [-1.55, 0.97, 32.39], [0.03, 3.2, 32.38], [-0.8, 2.15, 30.25], [0.8, 4.3, 30.36], [1.7, 2.08, 30.37], [0.01, -0.06, 30.46], [-0.76, 5.49, 40.52], [0.84, 0.97, 40.52], [-4.76, 3.23, 40.52], [-3.16, 5.49, 40.52], [-3.96, 4.36, 38.48], [-2.36, 6.63, 38.48], [-1.56, 4.36, 38.48], [0.04, -0.17, 38.48], [2.44, 3.23, 36.44], [-2.36, 3.23, 36.44], [-4.76, 3.23, 36.44], [-3.16, 5.49, 36.44], [-3.96, 4.37, 34.41], [-2.36, 6.62, 34.42], [-1.56, 4.36, 34.42], [-3.15, 2.1, 34.42], [-0.76, 5.48, 32.41], [-2.37, 3.23, 32.37], [-4.76, 3.22, 32.42], [-3.15, 5.5, 32.37], [-3.96, 4.3, 30.36], [-2.3, 6.69, 30.31], [-1.56, 4.44, 30.39], [-3.13, 1.99, 30.39]], "largest_force_eV_per_A": 0.061}, "run_times": ["structure search with the learned potential PET-MAD and D3 (132 atoms): 355 s on 16 vCPUs (AMD EPYC).", "r²SCAN+rVV10 potentials and edges of a bulk crystal in our DFT code (2 atoms): 6 s on 16 vCPUs (Intel Xeon).", "HSE06 band edges of a bulk crystal in our DFT code (2 atoms): 7 s on 16 vCPUs (Intel Xeon).", "r²SCAN+rVV10 relaxation of a slab in our DFT code, 4 runs (48 to 132 atoms): 65 to 3,329 s each on 16 vCPUs (Intel Xeon).", "r²SCAN+rVV10 single point of a slab in our DFT code (132 atoms): 658 s on 60 vCPUs (Intel Xeon).", "r²SCAN+rVV10 single point of a slab in our DFT code, 2 runs (48 to 84 atoms): 54 to 306 s each on 16 vCPUs (Intel Xeon)."]}